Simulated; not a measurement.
{"series": "Wet etching by F⁻, with 3 further water molecules: MF₃–OSi(OH)₃", "what_changes": "the element M", "about": "These values are gathered from the members' own records, and the series may have further members that aren't given here. A pair of members is compared in the methods that have both. The methods disagree on it if two put it in opposite orders, each by more than any stated margin, and it's otherwise too close to tell if one is within that margin. Signs are counted likewise. A percentage is null where the mean size is within the margin. Agreement between methods doesn't show that they're right.", "quantities": [{"quantity": "the free-energy barrier at 25 °C, in kJ/mol, as the largest rise from the separate reactants, their complex or an intermediate", "methods_and_checks": ["Each cluster is a free molecule, whose name gives the bond that breaks after a dash, or as atoms 1 and 2 of its SMILES, and one step's rate isn't a film's etch rate. The functionals' values are def2-TZVPD single points by PySCF 2.15.1, in SMD water unless another continuum is named, on B3LYP-D4's structures, which a learned potential proposed, and with B3LYP-D4's vibrations. Any CCSD(T) is Psi4 1.11's DLPNO, with MP2's correction to the basis limit and ωB97M-V's solvation. The separate reactants are the cluster alone, and the etchant with its waters, each at 1 mol/L but for water, which is pure. Every method's barrier is along the path whose top is the lowest found by ωB97M-V, though it may start from a minimum beside that path, and every method's highest free energy is on that same path, which needn't be the lowest by the other methods. These calculations missed their check against measurements. ωB97M-V's barriers are 13 kJ/mol (17%) off on average for molecules in water, and order 49 of 53 clearly different pairs rightly, but its differences are about as far off as the measured ones are large. Against films' etch rates it's 27 kJ/mol (30%) off for Si, Ge and their compounds, and 44 (54%) too low for metals' oxides. It orders only 24 of 35 clear pairs of films rightly, and wrongly makes nitride faster than silica in dilute HF, and Ge slower than Si in H₂O₂.", {"for": ["SnF₃–OSi(OH)₃", "TiF₃–OSi(OH)₃", "ZrF₃–OSi(OH)₃", "HfF₃–OSi(OH)₃"], "about": "A metal starts with at most four neighbours here, fewer than it has in many solids, and so may react far more easily than its film. Its levels include its uptake of water, which is taken to be fast, so they aren't like for like with a nonmetal's. It can take up only the case's own few waters, which it shares with any second metal, so it may still have too few."}], "members": [{"member": "SiF₃–OSi(OH)₃", "note": "Associative.", "ωB97M-V": 42.2, "PBE0-D3(BJ)": 42.9, "r²SCAN-D4": 31.6, "LC-ωPBE-D3(BJ)": 37.9, "CCSD(T)": 57.0, "ωB97M-V in C-PCM": 49.3}, {"member": "GeF₃–OSi(OH)₃", "note": "Associative.", "ωB97M-V": 38.0, "PBE0-D3(BJ)": 35.1, "r²SCAN-D4": 37.9, "LC-ωPBE-D3(BJ)": 38.3, "ωB97M-V in C-PCM": 36.4}, {"member": "SnF₃–OSi(OH)₃", "note": "Binding first. Its record lists a doubt.", "ωB97M-V": 70.5, "PBE0-D3(BJ)": 62.7, "r²SCAN-D4": 69.0, "LC-ωPBE-D3(BJ)": 70.3, "ωB97M-V in C-PCM": 72.4}, {"member": "TiF₃–OSi(OH)₃", "note": "Binding first. Its record lists a doubt.", "ωB97M-V": 38.4, "PBE0-D3(BJ)": 38.1, "r²SCAN-D4": 36.2, "LC-ωPBE-D3(BJ)": 39.6, "ωB97M-V in C-PCM": 43.5}, {"member": "ZrF₃–OSi(OH)₃", "note": "Binding first. Its record lists a doubt.", "ωB97M-V": 52.8, "PBE0-D3(BJ)": 43.1, "r²SCAN-D4": 46.8, "LC-ωPBE-D3(BJ)": 50.7, "ωB97M-V in C-PCM": 72.6}, {"member": "HfF₃–OSi(OH)₃", "note": "Binding first.", "ωB97M-V": 52.8, "PBE0-D3(BJ)": 56.9, "r²SCAN-D4": 50.4, "LC-ωPBE-D3(BJ)": 55.1, "ωB97M-V in C-PCM": 53.7}], "agreement": {"margin": 4.0, "all methods": {"on_each_member's_sign": {"agree": 6, "disagree": 0}, "on_each_pair's_order": {"agree": 9, "disagree": 3, "too_close_to_tell": 3}}, "PBE0-D3(BJ) against ωB97M-V": {"on_each_member's_sign": {"agree": 6, "disagree": 0}, "on_each_pair's_order": {"agree": 11, "disagree": 0, "too_close_to_tell": 4}, "mean_difference": -2.65, "mean_absolute_difference_as_percent_of_the_mean_size": 8.7, "mean_absolute_difference_in_changes_between_members_as_percent_of_their_mean_size": 44.9}, "r²SCAN-D4 against ωB97M-V": {"on_each_member's_sign": {"agree": 6, "disagree": 0}, "on_each_pair's_order": {"agree": 11, "disagree": 1, "too_close_to_tell": 3}, "mean_difference": -3.8, "mean_absolute_difference_as_percent_of_the_mean_size": 7.7, "mean_absolute_difference_in_changes_between_members_as_percent_of_their_mean_size": 30.6}, "LC-ωPBE-D3(BJ) against ωB97M-V": {"on_each_member's_sign": {"agree": 6, "disagree": 0}, "on_each_pair's_order": {"agree": 11, "disagree": 0, "too_close_to_tell": 4}, "mean_difference": -0.467, "mean_absolute_difference_as_percent_of_the_mean_size": 3.5, "mean_absolute_difference_in_changes_between_members_as_percent_of_their_mean_size": 20.1}, "ωB97M-V in C-PCM against ωB97M-V": {"on_each_member's_sign": {"agree": 6, "disagree": 0}, "on_each_pair's_order": {"agree": 11, "disagree": 0, "too_close_to_tell": 4}, "mean_difference": 5.53, "mean_absolute_difference_as_percent_of_the_mean_size": 12.4, "mean_absolute_difference_in_changes_between_members_as_percent_of_their_mean_size": 59.5}}}, {"quantity": "the path's highest free energy above the separate reactants at 25 °C, in kJ/mol", "methods_and_checks": ["Each cluster is a free molecule, whose name gives the bond that breaks after a dash, or as atoms 1 and 2 of its SMILES, and one step's rate isn't a film's etch rate. The functionals' values are def2-TZVPD single points by PySCF 2.15.1, in SMD water unless another continuum is named, on B3LYP-D4's structures, which a learned potential proposed, and with B3LYP-D4's vibrations. Any CCSD(T) is Psi4 1.11's DLPNO, with MP2's correction to the basis limit and ωB97M-V's solvation. The separate reactants are the cluster alone, and the etchant with its waters, each at 1 mol/L but for water, which is pure. Every method's barrier is along the path whose top is the lowest found by ωB97M-V, though it may start from a minimum beside that path, and every method's highest free energy is on that same path, which needn't be the lowest by the other methods. These calculations missed their check against measurements. ωB97M-V's barriers are 13 kJ/mol (17%) off on average for molecules in water, and order 49 of 53 clearly different pairs rightly, but its differences are about as far off as the measured ones are large. Against films' etch rates it's 27 kJ/mol (30%) off for Si, Ge and their compounds, and 44 (54%) too low for metals' oxides. It orders only 24 of 35 clear pairs of films rightly, and wrongly makes nitride faster than silica in dilute HF, and Ge slower than Si in H₂O₂.", {"for": ["SnF₃–OSi(OH)₃", "TiF₃–OSi(OH)₃", "ZrF₃–OSi(OH)₃", "HfF₃–OSi(OH)₃"], "about": "A metal starts with at most four neighbours here, fewer than it has in many solids, and so may react far more easily than its film. Its levels include its uptake of water, which is taken to be fast, so they aren't like for like with a nonmetal's. It can take up only the case's own few waters, which it shares with any second metal, so it may still have too few."}], "members": [{"member": "SiF₃–OSi(OH)₃", "ωB97M-V": 9.0, "PBE0-D3(BJ)": 4.9, "r²SCAN-D4": -1.7, "LC-ωPBE-D3(BJ)": 11.7, "CCSD(T)": 20.3, "ωB97M-V in C-PCM": 6.2}, {"member": "GeF₃–OSi(OH)₃", "ωB97M-V": 12.8, "PBE0-D3(BJ)": 7.2, "r²SCAN-D4": 1.1, "LC-ωPBE-D3(BJ)": 17.3, "ωB97M-V in C-PCM": 11.3}, {"member": "SnF₃–OSi(OH)₃", "ωB97M-V": -90.3, "PBE0-D3(BJ)": -88.1, "r²SCAN-D4": -106.7, "LC-ωPBE-D3(BJ)": -82.6, "ωB97M-V in C-PCM": -108.0}, {"member": "TiF₃–OSi(OH)₃", "ωB97M-V": -18.6, "PBE0-D3(BJ)": -10.5, "r²SCAN-D4": -29.7, "LC-ωPBE-D3(BJ)": -3.7, "ωB97M-V in C-PCM": -36.4}, {"member": "ZrF₃–OSi(OH)₃", "ωB97M-V": -53.4, "PBE0-D3(BJ)": -37.4, "r²SCAN-D4": -56.7, "LC-ωPBE-D3(BJ)": -40.7, "ωB97M-V in C-PCM": -87.3}, {"member": "HfF₃–OSi(OH)₃", "ωB97M-V": -62.1, "PBE0-D3(BJ)": -45.9, "r²SCAN-D4": -65.2, "LC-ωPBE-D3(BJ)": -50.3, "ωB97M-V in C-PCM": -114.7}], "agreement": {"margin": 4.0, "all methods": {"on_each_member's_sign": {"agree": 3, "disagree": 0, "too_close_to_tell": 3}, "on_each_pair's_order": {"agree": 13, "disagree": 1, "too_close_to_tell": 1}}, "PBE0-D3(BJ) against ωB97M-V": {"on_each_member's_sign": {"agree": 6, "disagree": 0}, "on_each_pair's_order": {"agree": 14, "disagree": 0, "too_close_to_tell": 1}, "mean_difference": 5.47, "mean_absolute_difference_as_percent_of_the_mean_size": 21.2, "mean_absolute_difference_in_changes_between_members_as_percent_of_their_mean_size": 22.9}, "r²SCAN-D4 against ωB97M-V": {"on_each_member's_sign": {"agree": 4, "disagree": 0, "too_close_to_tell": 2}, "on_each_pair's_order": {"agree": 14, "disagree": 0, "too_close_to_tell": 1}, "mean_difference": -9.38, "mean_absolute_difference_as_percent_of_the_mean_size": 22.9, "mean_absolute_difference_in_changes_between_members_as_percent_of_their_mean_size": 12.1}, "LC-ωPBE-D3(BJ) against ωB97M-V": {"on_each_member's_sign": {"agree": 5, "disagree": 0, "too_close_to_tell": 1}, "on_each_pair's_order": {"agree": 14, "disagree": 0, "too_close_to_tell": 1}, "mean_difference": 9.05, "mean_absolute_difference_as_percent_of_the_mean_size": 22.1, "mean_absolute_difference_in_changes_between_members_as_percent_of_their_mean_size": 11.7}, "ωB97M-V in C-PCM against ωB97M-V": {"on_each_member's_sign": {"agree": 6, "disagree": 0}, "on_each_pair's_order": {"agree": 13, "disagree": 1, "too_close_to_tell": 1}, "mean_difference": -21.1, "mean_absolute_difference_as_percent_of_the_mean_size": 51.3, "mean_absolute_difference_in_changes_between_members_as_percent_of_their_mean_size": 45.7}}}]}